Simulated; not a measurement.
{"material": "Fd-3m YNi₂(110) on I-42m Cu₂ZnGeSe₄(101)", "family": "metals on semiconductors and insulators", "design": {"substrate": "Cu2ZnGeSe4", "film": "YNi2", "fit": 1}, "method": "One abrupt interface between two stoichiometric slabs in vacuum, at 0 K, with the film strained to the substrate. Indices are on the axes of each space group's standard setting. Each crystal was relaxed beforehand in r²SCAN+rVV10 in VASP. The learned potential PET-MAD ranked its faces and endings, and with D3 chose the arrangement, and but for magnetic metals and some other magnets set the film's thinning and inner displacements and each slab's far face, which DFT holds as they are. r²SCAN+rVV10 in our DFT code (PAW, 480 eV, dipole correction) relaxed up to 6 Å on each side of the interface, and the same atoms of each slab alone, for up to three pairs of endings. The values are those of the pair with the highest work of separation less the cost of its two cuts, which is the potential's less what the bare slabs gain in DFT. Band edges are those of the unstrained bulk crystals in HSE06, plus any spin–orbit shift from r²SCAN in VASP, lined up by the atoms' potentials in each slab's middle, and followed to the interface along any field there.", "check_against_measurements": {"summary": "The barriers were compared with published measurements on 249 pairs, whatever face was measured and with a pair's two barriers related by its measured gap, and were 0.45 eV off for electrons and 0.53 for holes (root mean square), with the largest misses on wide gaps. Their differences between two substrates under one metal beat predicting none, though for electrons only narrowly without the gaps of over 5 eV, but those between two metals on one substrate didn't: they were 0.44 eV off against 0.38, though 70% of those measured at 0.2 eV or more had the right sign. The works were compared with those of 62 pairs, mostly from liquid drops on ceramics or glass and then raised by 28% (the median by which the solid metals' calculated surface energies exceed their liquids' measured surface tensions), and were 0.76 J/m² too high on average, most of all on nitrides, SiC and diamond, and their differences were worse than predicting none (1.04 against 0.54 J/m²). The dipole is unchecked. Where two metals' barriers were calculated to differ by 0.65 eV or more, the measured difference was typically a third of that, so a ranking of metals is the calculation's, and may not hold in real contacts. The 25 electron barriers that were calculated at 0.6 eV or less, with 1.5 eV or more for holes, were 0.5 eV too low on average. About a fifth of the library was added after this comparison: most of its magnets, ordered alloys and semimetals, every crystal of over 24 atoms, and those with Pr, Nd or a noble gas. Eleven electron barriers with those metals, seven of them Cr's, were then 0.77 eV off, or 0.43 without Cr on BN, which was 2.2 eV too low. Three more were stopped unfinished.", "properties": {"electron barrier": {"bar": "missed, with an error in a change of substrate of 0.63 eV, against a bar of 0.40 and 1.31 for predicting no change", "least_change_taken_as_resolved": "0.65 eV"}, "hole barrier": {"bar": "missed, with an error in a change of substrate of 0.80 eV, against a bar of 0.40 and 1.71 for predicting no change", "least_change_taken_as_resolved": "0.8 eV"}}, "failed": {"a barrier's change between two metals on one substrate": "an error of 0.44 eV, against a bar of 0.40 and 0.38 for predicting no change", "work of separation": "an error in a change of 1.04 J/m², against a bar of 0.45 and 0.54 for predicting no change"}}, "known_limit": "Against measurements of liquid metals on crystals with a gap, this method's works of separation did worse than predicting no change. They are those of ideal, clean faces, and can be many times the measured ones, above all on diamond, SiC and nitrides. Our DFT code often warns that a k-mesh, which is shifted off Γ, lacks the crystal's symmetry. For 107 bulk crystals with that warning, the HSE06 gaps were within 0.1 eV of VASP's. Its effect on the slabs is untested.", "warnings": ["Nothing tests how far the two crystals would react in time, or whether this interface could be grown. Other faces, endings or oxygen contents can give very different values."], "caution": "Some of these results are doubtful; see the notes after them.", "substrate": {"formula": "Cu2ZnGeSe4", "space_group": "I-42m", "lattice_lengths_A": [5.562, 5.562, 11.136], "face": "(101)", "cells_in_the_ending": 1, "outer_planes_before_relaxing": "Se, Ge at 0.6 Å, Se at 1.2 Å, Cu at 1.8 Å", "on_the_relaxed_bare_face": "each element's outermost atom lies at a depth of 0.0 Å for Se, 1.1 Å for Ge, 1.7 Å for Cu and 3.0 Å for Zn", "hse06_gap_eV": 0.8, "r2scan_rvv10_gap_without_spin_orbit_coupling_eV": 0.11, "spin_orbit_coupling_included": true, "bare_ionisation_energy_eV": 5.72, "bare_electron_affinity_eV": 4.92}, "film": {"formula": "YNi2", "space_group": "Fd-3m", "lattice_lengths_A": [7.101, 7.101, 7.101], "face": "(110)", "cells_in_the_ending": 1, "outer_planes_before_relaxing": "Ni₂, Y₂Ni₂ at 1.3 Å, Ni₂ at 2.5 Å", "on_the_relaxed_bare_face": "each element's outermost atom lies at a depth of 0.0 Å for Ni and 0.7 Å for Y", "note": "The lattice lengths are the unstrained crystal's, and the bare levels the strained film's.", "bare_work_function_eV": 4.09}, "fit": "3 cells of YNi₂(110) on 3 of Cu₂ZnGeSe₄(101), with [001] along [11-1], in 103.8 Å² and 210 atoms; the film is strained by +1.1% and −4.0% in the plane and +1.7% along its normal", "values": {"electron_barrier_eV": 0.05, "hole_barrier_eV": 0.74, "work_of_separation_J_per_m2": 2.96, "shortest_distance_across_A": 2.29, "interface_dipole_eV": -0.88}, "standard_errors": {"electron_barrier_eV": 0.2, "hole_barrier_eV": 0.2, "interface_dipole_eV": 0.2}, "definitions": {"electron_barrier_eV": "The substrate's conduction edge less the Fermi level.", "hole_barrier_eV": "The Fermi level less the substrate's valence edge.", "work_of_separation_J_per_m2": "The energy to part the interface into two relaxed slabs, with the film still strained.", "shortest_distance_across_A": "The shortest distance between an atom of the substrate and one of the film.", "interface_dipole_eV": "How far joining raises the film's levels against the substrate's, from where a common vacuum level puts them.", "standard_errors": "Rough allowances for tied endings, a field in a slab, charge in r²SCAN's bands or a semimetal's gap on the k-mesh. They aren't statistical, and leave out the method's own error."}, "search": ["the learned potential PET-MAD, with D3's dispersion, relaxed 64 placings of 6 pairs of endings, and has a work of separation of 2.92 J/m² for this one", "Cu₂ZnGeSe₄ ends, before relaxing and in one cell of its face, in Se, Ge at 0.6 Å, Se at 1.2 Å, Cu at 1.8 Å", "YNi₂ ends, before relaxing and in one cell of its face, in Ni₂, Y₂Ni₂ at 1.3 Å, Ni₂ at 2.5 Å"], "other_endings": ["in the same DFT with Cu₂ZnGeSe₄ ending in Cu, Se at 0.6 Å, Zn at 1.2 Å, Se at 1.9 Å and YNi₂ ending in Y₂Ni₂, Ni₂ at 1.3 Å, Y₂Ni₂ at 2.5 Å, which ranks 0.55 J/m² behind: electron barrier 0.45 eV, hole barrier 0.34 eV, dipole −2.22 eV and work of separation 2.42 J/m², with a bare ionisation energy of 5.73 eV for Cu₂ZnGeSe₄, a bare work function of 3.17 eV for YNi₂ and Ni–Cu nearest across (its joined cell's furthest atom, of Cu, moved 2.79 Å; less sure, for charge in r²SCAN's own bands, a rearranged joined cell and the start of a reaction or of mixing)", "in the same DFT with Cu₂ZnGeSe₄ ending in Cu, Se at 0.6 Å, Zn at 1.2 Å, Se at 1.9 Å and YNi₂ ending in Ni, Y₂Ni₂ at 1.3 Å, Ni₂ at 2.5 Å (the cut goes through a plane of Ni₂, and leaves it partly filled, with Ni), which ranks 0.61 J/m² behind: electron barrier 0.10 eV, hole barrier 0.69 eV, dipole −1.62 eV and work of separation 2.31 J/m², with a bare ionisation energy of 5.73 eV for Cu₂ZnGeSe₄, a bare work function of 3.42 eV for YNi₂ and Ni–Zn nearest across (its joined cell's furthest atom, of Cu, moved 3.50 Å; less sure, for charge in r²SCAN's own bands, a rearranged joined cell, a rearranged bare slab and the start of a reaction or of mixing)"], "bonding": "shortest distance across 2.29 Å (Ni–Ge, the film's atom first); contacts within 1.17 times their covalent radii and 0.7 Å of both atoms' shortest: Ni–Ge 6.7 per nm² at 2.29–2.62 Å, Ni–Se 12.5 per nm² at 2.31–2.58 Å, Ni–Cu 1.9 per nm² at 2.69–2.75 Å, Y–Se 10.6 per nm² at 2.75–3.03 Å, Y–Cu 1.9 per nm² at 2.93–3.11 Å, Y–Ge 1.0 per nm² at 2.95 Å", "structure": {"cell_A": [[-2.781, 6.224, 0.0], [-13.904, -6.224, 0.0], [0.0, 0.0, 50.4]], "symbols": "Cu Se Zn Se Cu Se Ge Se Cu Se Zn Se Cu Se Ge Se Cu Se Zn Se Cu Se Ge Se Cu Se Zn Se Cu Se Ge Se Cu Se Zn Se Cu Se Ge Se Cu Se Zn Se Cu Se Ge Se Cu Se Zn Se Cu Se Ge Se Cu Se Zn Se Cu Se Ge Se Cu Se Zn Se Cu Se Ge Se Cu Se Zn Se Cu Se Ge Se Cu Se Zn Se Cu Se Ge Se Cu Se Zn Se Cu Se Ge Se Cu Se Zn Se Cu Se Ge Se Cu Se Zn Se Cu Se Ge Se Cu Se Zn Se Cu Se Ge Se Y Y Ni Ni Ni Ni Y Y Ni Ni Ni Ni Y Y Ni Ni Ni Ni Y Y Ni Ni Ni Ni Y Y Ni Ni Ni Ni Y Y Ni Ni Ni Ni Y Y Ni Ni Ni Ni Y Y Ni Ni Ni Ni Y Y Ni Ni Ni Ni Y Y Ni Ni Ni Ni Y Y Ni Ni Ni Ni Y Y Ni Ni Ni Ni Y Y Ni Ni Ni Ni Y Y Ni Ni Ni Ni Y Y Ni Ni Ni Ni", "substrate_atoms": 120, "positions_from_the_learned_potential_A": [[-8.16, 3.06, 7.8], [-3.96, -1.66, 6.97], [-5.14, -0.29, 8.45], [-9.83, 1.98, 8.86], [-5.93, 3.89, 9.12], [-1.52, -0.62, 9.93], [-8.33, 1.33, 10.61], [-6.98, 3.21, 11.18], [-5.63, -1.17, 11.75], [-9.71, 0.59, 12.44], [-5.56, 2.51, 13.06], [-4.14, 4.43, 13.69], [-8.34, 0.02, 14.3], [-6.98, 1.85, 14.97], [-5.56, -2.47, 15.55], [-4.2, -0.58, 16.13], [-5.56, 1.26, 16.79], [-9.71, 3.07, 17.41], [-2.78, -1.23, 18.04], [-6.92, 0.69, 18.66], [-8.34, 2.5, 19.28], [-6.98, 4.34, 19.95], [-5.56, 0.01, 20.52], [-9.76, 1.91, 21.1], [-5.56, 3.74, 21.77], [-4.14, 5.56, 22.39], [-8.34, 1.25, 23.01], [-6.92, 3.18, 23.64], [-5.56, -1.24, 24.26], [-9.76, 0.6, 24.92], [-5.56, 2.5, 25.5], [-4.26, 4.42, 26.07], [-8.21, 0.18, 26.69], [-6.84, 1.97, 27.46], [-5.6, -2.38, 27.92], [-4.35, -0.49, 28.74], [-5.34, 1.55, 29.53], [-4.16, 3.6, 30.1], [-4.45, -1.06, 31.18], [-7.39, 1.53, 30.82], [-2.6, 3.06, 7.8], [-15.08, -1.66, 6.97], [-16.26, -0.29, 8.45], [-4.27, 1.98, 8.86], [-14.27, -2.33, 9.12], [-12.64, -0.62, 9.93], [-2.77, 1.33, 10.61], [-15.32, -3.01, 11.18], [-2.85, 5.06, 11.75], [-4.14, 0.59, 12.44], [-13.9, -3.72, 13.06], [-12.49, -1.79, 13.69], [-2.78, 0.02, 14.3], [-1.42, 1.85, 14.97], [-2.78, 3.75, 15.55], [-15.32, -0.58, 16.13], [-13.9, -4.96, 16.79], [-4.14, 3.07, 17.41], [-13.9, -1.23, 18.04], [-1.36, 0.69, 18.66], [-2.78, 2.5, 19.28], [-15.32, -1.89, 19.95], [-13.9, -6.21, 20.52], [-4.2, 1.91, 21.1], [-13.9, -2.48, 21.77], [-12.49, -0.67, 22.39], [-2.78, 1.25, 23.01], [-15.27, -3.05, 23.64], [-2.78, 4.99, 24.26], [-4.2, 0.6, 24.92], [-13.9, -3.73, 25.5], [-12.52, -1.88, 26.15], [-2.89, -0.03, 26.85], [-1.43, 1.84, 27.34], [-2.88, 3.8, 27.96], [-15.29, -0.66, 28.59], [-13.72, -4.77, 29.0], [-11.69, -3.82, 30.07], [-13.81, -2.48, 30.23], [-1.58, 1.05, 30.77], [-10.94, -3.16, 7.8], [-9.52, -1.66, 6.97], [-10.7, -0.29, 8.45], [-12.61, -4.24, 8.86], [-8.71, -2.33, 9.12], [-7.08, -0.62, 9.93], [-11.11, -4.89, 10.61], [-9.76, -3.01, 11.18], [-11.19, -1.17, 11.75], [-15.27, 0.59, 12.44], [-8.34, -3.72, 13.06], [-6.92, -1.79, 13.69], [-13.9, 0.02, 14.3], [-12.54, 1.85, 14.97], [-11.12, -2.47, 15.55], [-9.76, -0.58, 16.13], [-11.12, 1.26, 16.79], [-12.49, -3.15, 17.41], [-8.34, -1.23, 18.04], [-12.49, 0.69, 18.66], [-11.12, -3.72, 19.28], [-9.76, -1.89, 19.95], [-11.12, 0.01, 20.52], [-12.54, -4.32, 21.1], [-8.34, -2.48, 21.77], [-6.92, -0.67, 22.39], [-11.12, -4.97, 23.01], [-9.71, -3.05, 23.64], [-11.12, -1.24, 24.26], [-15.32, 0.6, 24.92], [-8.34, -3.73, 25.5], [-7.01, -1.81, 26.04], [-13.95, -0.08, 26.73], [-12.49, 1.73, 27.27], [-10.95, -2.54, 27.96], [-9.61, -0.58, 28.45], [-11.08, 1.14, 29.08], [-7.27, -3.04, 29.78], [-8.69, -1.19, 30.67], [-12.25, -0.32, 30.71], [-15.87, -0.81, 43.43], [-3.42, 2.45, 43.42], [-3.63, -0.22, 43.02], [-1.31, 0.81, 43.02], [-4.51, 4.87, 42.1], [-14.79, -3.23, 42.1], [-2.82, 1.09, 40.71], [-13.7, -5.68, 40.71], [-2.7, 3.93, 40.82], [-5.02, 2.89, 40.82], [-14.76, -3.31, 39.49], [-4.54, 4.94, 39.49], [-15.79, -1.0, 38.22], [-3.51, 2.63, 38.22], [-3.63, -0.22, 38.22], [-1.31, 0.81, 38.22], [-4.54, 4.99, 36.96], [-14.73, -3.39, 37.0], [-2.74, 1.13, 35.6], [-13.55, -6.0, 35.24], [-2.72, 3.84, 35.74], [-5.03, 2.9, 35.73], [-14.75, -3.33, 34.52], [-4.57, 4.87, 34.4], [-16.02, -0.53, 31.33], [-3.37, 2.55, 32.56], [-3.69, -0.18, 33.3], [-1.3, 0.75, 33.18], [-4.89, 5.05, 31.85], [-14.71, -3.3, 32.12], [-6.6, 3.34, 43.43], [-8.06, 0.37, 43.42], [-8.27, -2.3, 43.02], [-5.94, -1.26, 43.02], [-9.15, 2.79, 42.1], [-5.53, 0.91, 42.1], [-7.45, -0.98, 40.71], [-4.43, -1.54, 40.71], [-7.34, 1.85, 40.82], [-9.65, 0.81, 40.82], [-5.49, 0.84, 39.49], [-9.18, 2.87, 39.49], [-6.52, 3.15, 38.22], [-8.14, 0.55, 38.22], [-8.26, -2.3, 38.22], [-5.94, -1.26, 38.22], [-9.21, 2.91, 36.96], [-5.49, 0.83, 37.0], [-7.46, -1.01, 35.72], [-4.42, -1.49, 35.71], [-7.36, 1.88, 35.71], [-9.64, 0.81, 35.77], [-5.5, 0.87, 34.54], [-9.21, 2.9, 34.39], [-6.45, 3.15, 33.15], [-8.36, 0.56, 33.21], [-8.29, -2.08, 33.15], [-5.96, -1.2, 33.36], [-8.82, 3.27, 31.8], [-5.6, 0.75, 32.08], [-11.24, 1.26, 43.43], [-12.69, -1.7, 43.42], [-12.9, -4.37, 43.02], [-10.58, -3.34, 43.02], [-13.78, 0.72, 42.1], [-10.16, -1.16, 42.1], [-12.09, -3.06, 40.71], [-9.06, -3.61, 40.71], [-11.97, -0.22, 40.82], [-14.29, -1.26, 40.82], [-10.12, -1.24, 39.49], [-13.81, 0.8, 39.49], [-11.16, 1.08, 38.22], [-12.78, -1.52, 38.22], [-12.89, -4.37, 38.22], [-10.58, -3.34, 38.22], [-13.82, 0.82, 36.98], [-10.1, -1.29, 37.01], [-12.11, -3.15, 35.71], [-9.01, -3.71, 35.47], [-11.97, -0.26, 35.77], [-14.22, -1.32, 35.8], [-10.17, -1.21, 34.56], [-13.75, 0.86, 34.46], [-11.23, 1.81, 32.09], [-13.04, -1.36, 33.21], [-12.86, -4.33, 33.26], [-10.67, -3.2, 33.32], [-13.85, 1.09, 31.96], [-10.4, -1.1, 32.16]], "relaxed_positions_A": [[-8.16, 3.06, 7.8], [-3.96, -1.66, 6.97], [-5.14, -0.29, 8.45], [-9.83, 1.98, 8.86], [-5.93, 3.89, 9.12], [-1.52, -0.62, 9.93], [-8.33, 1.33, 10.61], [-6.98, 3.21, 11.18], [-5.63, -1.17, 11.75], [-9.71, 0.59, 12.44], [-5.56, 2.51, 13.06], [-4.14, 4.43, 13.69], [-8.34, 0.02, 14.3], [-6.98, 1.85, 14.97], [-5.56, -2.47, 15.55], [-4.2, -0.58, 16.13], [-5.56, 1.26, 16.79], [-9.71, 3.07, 17.41], [-2.78, -1.23, 18.04], [-6.92, 0.69, 18.66], [-8.34, 2.5, 19.28], [-6.98, 4.34, 19.95], [-5.56, 0.01, 20.52], [-9.76, 1.91, 21.1], [-5.56, 3.74, 21.77], [-4.14, 5.56, 22.39], [-8.34, 1.25, 23.01], [-6.92, 3.18, 23.64], [-5.56, -1.24, 24.26], [-9.76, 0.6, 24.92], [-5.56, 2.5, 25.5], [-4.19, 4.38, 26.11], [-8.22, 0.13, 26.69], [-6.75, 1.82, 27.46], [-5.35, -2.39, 27.77], [-4.05, -0.68, 28.8], [-5.23, 1.2, 29.56], [-3.89, 3.09, 30.24], [-4.2, -1.63, 31.29], [-7.28, 0.97, 30.81], [-2.6, 3.06, 7.8], [-15.08, -1.66, 6.97], [-16.26, -0.29, 8.45], [-4.27, 1.98, 8.86], [-14.27, -2.33, 9.12], [-12.64, -0.62, 9.93], [-2.77, 1.33, 10.61], [-15.32, -3.01, 11.18], [-2.85, 5.06, 11.75], [-4.14, 0.59, 12.44], [-13.9, -3.72, 13.06], [-12.49, -1.79, 13.69], [-2.78, 0.02, 14.3], [-1.42, 1.85, 14.97], [-2.78, 3.75, 15.55], [-15.32, -0.58, 16.13], [-13.9, -4.96, 16.79], [-4.14, 3.07, 17.41], [-13.9, -1.23, 18.04], [-1.36, 0.69, 18.66], [-2.78, 2.5, 19.28], [-15.32, -1.89, 19.95], [-13.9, -6.21, 20.52], [-4.2, 1.91, 21.1], [-13.9, -2.48, 21.77], [-12.49, -0.67, 22.39], [-2.78, 1.25, 23.01], [-15.27, -3.05, 23.64], [-2.78, 4.99, 24.26], [-4.2, 0.6, 24.92], [-13.9, -3.73, 25.5], [-12.57, -1.81, 26.03], [-2.82, -0.04, 26.79], [-1.38, 1.81, 27.37], [-2.83, 3.75, 28.09], [-15.16, -0.69, 28.61], [-13.91, -5.09, 29.16], [-11.66, -4.36, 31.22], [-13.39, -2.64, 29.86], [-1.54, 0.43, 30.87], [-10.94, -3.16, 7.8], [-9.52, -1.66, 6.97], [-10.7, -0.29, 8.45], [-12.61, -4.24, 8.86], [-8.71, -2.33, 9.12], [-7.08, -0.62, 9.93], [-11.11, -4.89, 10.61], [-9.76, -3.01, 11.18], [-11.19, -1.17, 11.75], [-15.27, 0.59, 12.44], [-8.34, -3.72, 13.06], [-6.92, -1.79, 13.69], [-13.9, 0.02, 14.3], [-12.54, 1.85, 14.97], [-11.12, -2.47, 15.55], [-9.76, -0.58, 16.13], [-11.12, 1.26, 16.79], [-12.49, -3.15, 17.41], [-8.34, -1.23, 18.04], [-12.49, 0.69, 18.66], [-11.12, -3.72, 19.28], [-9.76, -1.89, 19.95], [-11.12, 0.01, 20.52], [-12.54, -4.32, 21.1], [-8.34, -2.48, 21.77], [-6.92, -0.67, 22.39], [-11.12, -4.97, 23.01], [-9.71, -3.05, 23.64], [-11.12, -1.24, 24.26], [-15.32, 0.6, 24.92], [-8.34, -3.73, 25.5], [-6.97, -1.82, 26.04], [-13.88, 0.04, 26.73], [-12.6, 1.92, 27.39], [-11.51, -2.46, 28.15], [-9.74, -0.66, 28.35], [-10.59, 1.48, 28.53], [-6.85, -2.93, 29.72], [-8.61, -1.24, 30.41], [-11.76, -0.76, 31.13], [-15.63, -1.45, 43.55], [-3.18, 1.81, 43.55], [-3.39, -0.86, 43.15], [-1.07, 0.18, 43.14], [-4.27, 4.23, 42.22], [-14.55, -3.87, 42.22], [-2.58, 0.45, 40.83], [-13.46, -6.32, 40.84], [-2.46, 3.29, 40.95], [-4.78, 2.25, 40.95], [-14.52, -3.95, 39.61], [-4.3, 4.31, 39.62], [-15.55, -1.63, 38.35], [-3.27, 1.99, 38.35], [-3.38, -0.86, 38.35], [-1.07, 0.18, 38.35], [-4.31, 4.35, 37.07], [-14.51, -4.03, 37.1], [-2.54, 0.52, 35.68], [-13.36, -6.67, 35.4], [-2.48, 3.19, 35.8], [-4.79, 2.29, 35.82], [-14.47, -4.03, 34.61], [-4.37, 4.29, 34.48], [-15.75, -0.87, 31.33], [-2.88, 2.17, 32.74], [-3.49, -0.65, 33.35], [-1.02, 0.18, 33.25], [-4.65, 4.48, 31.98], [-14.06, -4.01, 31.62], [-6.36, 2.7, 43.55], [-7.81, -0.26, 43.55], [-8.03, -2.93, 43.15], [-5.7, -1.9, 43.14], [-8.91, 2.16, 42.22], [-5.28, 0.28, 42.22], [-7.21, -1.62, 40.83], [-4.19, -2.17, 40.84], [-7.1, 1.22, 40.95], [-9.41, 0.18, 40.95], [-5.25, 0.2, 39.61], [-8.94, 2.24, 39.62], [-6.28, 2.52, 38.35], [-7.9, -0.08, 38.35], [-8.02, -2.93, 38.35], [-5.7, -1.9, 38.35], [-8.96, 2.27, 37.08], [-5.25, 0.21, 37.1], [-7.25, -1.64, 35.77], [-4.17, -2.1, 35.8], [-7.1, 1.25, 35.82], [-9.34, 0.14, 35.91], [-5.28, 0.26, 34.63], [-8.86, 2.35, 34.52], [-6.19, 2.49, 33.2], [-8.5, 0.03, 33.22], [-7.94, -2.82, 33.32], [-5.7, -1.76, 33.41], [-8.69, 2.7, 31.87], [-5.48, 0.17, 32.1], [-10.99, 0.63, 43.55], [-12.45, -2.34, 43.55], [-12.66, -5.01, 43.15], [-10.34, -3.97, 43.14], [-13.54, 0.08, 42.22], [-9.92, -1.8, 42.22], [-11.85, -3.69, 40.83], [-8.82, -4.25, 40.84], [-11.73, -0.86, 40.95], [-14.05, -1.9, 40.95], [-9.88, -1.87, 39.61], [-13.57, 0.16, 39.62], [-10.92, 0.44, 38.35], [-12.54, -2.16, 38.35], [-12.65, -5.0, 38.35], [-10.34, -3.97, 38.35], [-13.56, 0.12, 37.16], [-9.84, -1.94, 37.12], [-11.8, -3.84, 35.9], [-8.65, -4.56, 35.29], [-11.72, -0.98, 35.91], [-13.97, -2.02, 35.91], [-9.88, -1.93, 34.69], [-13.58, 0.09, 34.76], [-11.57, 1.98, 31.25], [-12.74, -2.19, 33.3], [-12.6, -5.05, 33.42], [-10.45, -3.84, 33.44], [-13.38, 0.2, 32.47], [-9.96, -1.88, 32.15]], "largest_force_eV_per_A": 0.041}, "notes_on_the_results": {"warnings": ["The Fermi level has reached r²SCAN's own conduction band, whose carriers hold it back, so the barriers are less sure. The edges are read just behind the relaxed atoms.", "The joined cell has rearranged, moving an atom of Se in Cu₂ZnGeSe₄ by 2.0 Å and an atom of Y in YNi₂ by 2.6 Å, and another search could end elsewhere.", "The crystals have begun to react or mix, and the values include that. These atoms have lost at least half of their shortest bonds to their own crystal, and are bonded to the other: 1 Ge of Cu₂ZnGeSe₄ (from Se to Ni), 1 Se of Cu₂ZnGeSe₄ (from Zn to Ni), 1 Se of Cu₂ZnGeSe₄ (from Ge to Ni), 1 Se of Cu₂ZnGeSe₄ (from Cu to Ni) and 1 Y of YNi₂ (from Ni to Se)."]}, "run_times": ["structure search with the learned potential PET-MAD and D3 (210 atoms): 980 s on 16 vCPUs (AMD EPYC).", "r²SCAN+rVV10 potentials and edges of a bulk crystal in our DFT code (8 atoms): 9 s on 16 vCPUs (Intel Xeon).", "HSE06 band edges of a bulk crystal in our DFT code (8 atoms): 12 s on 16 vCPUs (AMD EPYC).", "r²SCAN+rVV10 relaxation of a slab in our DFT code, 10 runs (90 to 210 atoms): 197 to 4,463 s each on 16 vCPUs (AMD EPYC).", "r²SCAN+rVV10 single point of a slab in our DFT code, 3 runs (210 atoms): 461 to 668 s each on 60 vCPUs (Intel Xeon).", "r²SCAN+rVV10 single point of a slab in our DFT code, 5 runs (90 to 120 atoms): 105 to 295 s each on 16 vCPUs (AMD EPYC)."]}